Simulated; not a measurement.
{"reaction": "WCp2 + HF → WHCp2F", "what": "Oxidative addition in the gas: the metal inserts into the F–H bond of HF.", "abbreviations": {"Cp": "cyclopentadienyl, C5H5"}, "about": "One reaction of two uncharged molecules in the gas. The first is a precursor for atomic layer or chemical vapour deposition, a fragment of one or the product of its earlier exchanges, and the other a co-reactant, etchant, by-product or radical that it may meet. Such reactions run where doses overlap, and are only analogues of those on a surface. The reaction was listed by rule, so the same pair may react faster in another way, and its molecules may never have been made. Each is taken as a monomer, though some, such as BH3 and many of Al's, dimerise. Formulas show which atoms are joined, and no multiple bonds.", "method": {"program": "PySCF 2.15.1, in Gaussian basis sets with density fitting. Elements beyond Kr have scalar-relativistic core potentials, and lighter ones no relativity.", "search": "The learned potential OrbMol-v2 searched each molecule's shapes, conformers and spins. It sought the path from random guesses with the bonds half made, and by drawing the free molecules together, and followed each saddle down on both sides. Isomers of one complex are taken to interconvert freely.", "structures": "The lowest few forms of each molecule and the lowest path's saddles were relaxed in ωB97X-D3(BJ), in def2-TZVP with def2-SVP on C and H. So were that path's intermediates, and the reactants' complex and the deepest one where the potential binds them by over 34 kJ/mol, in one whole spin. That functional also gave the harmonic vibrations (by finite differences), the dipoles, the Mayer bond orders and the Hirshfeld charges, whose free atoms are spherical, spin-restricted Hartree–Fock ones.", "energies": "Single points on those structures in def2-TZVPD, with no counterpoise correction. ωB97M-V is the main method, and each molecule has the spin that is lowest in it. Open shells are unrestricted, and so is a singlet saddle, pair's complex or molecule with a partly filled d shell, where ωB97X-D3(BJ) finds that lower. Those states were tested for stability only in that functional, from which the others start. The d⁰ molecules of Cr, Ru and Os were tested too, unless a doubt says otherwise, but are taken as open shells only where all four functionals prefer that by 8 kJ/mol or more, since exact exchange favours it. Other singlet molecules are restricted and untested. r²SCAN has no exact exchange, and usually puts barriers too low. Spin–orbit coupling is left out, but for the levels of free O, OH and halogen atoms, which are from separate first-order PBE0 runs in our DFT code.", "thermal_terms": "Ideal gases at 1 bar, of rigid rotors with unscaled harmonic vibrations, each in one conformer. The entropy of modes under about 100 cm⁻¹ is damped by Grimme's formula. All the methods share these terms.", "rates": "Transition-state theory from the free reactants over each saddle, with Eckart's tunnelling. That is in series with their meeting, as hard spheres 5 Å across, and with the products' parting, by detailed balance with such a meeting (or for a single product, with its falling apart at kT/h). They're forward rates, in the limit of high pressure, with any complex in a steady state. An error of 10 kJ/mol changes one eightfold at 300 °C. The shared entropies' error can be tenfold too, and isn't in the spread."}, "known_errors": ["Against measurements on small molecules, ωB97M-V missed three of our five marks. Its reaction enthalpies are off by 7 kJ/mol on average (8%) in 27 cases with no transition metal, which passed, and by 20 (24%) in 14 with one, which missed. Its 16 rates of abstraction are off threefold on average, which passed. Its 12 other rates are off twentyfold, and their changes between like cases by 106%, which missed. The worst are its only two of transition metals: Ti(NMe2)4 with NH3 is ten million times too slow, for no known reason, and Fe(CO)4 with H2, which changes spin, 20,000 times too fast. Its 20 activation energies are off by 7 kJ/mol (42%), which missed. In that order CCSD(T), which lacks that Ti case, is off by 6%, 16%, elevenfold, eightfold and 21%. Four more cases have no calculated rate. Nearly all the rates are of silanes and germanes, and none is of Mo, W, Ru, Rh or Ir, nor of an exchange between centres, a silylation, an addition to an oxo or a transfer of O.", "In 47 random cases with a rate, most of them small, a separate search from other random starts gave one over ten times higher in 1 (2%), by 300,000 times, and over ten times lower in 2.", "DFT refines only the potential's lowest saddle for a stage, unless that fails. "], "molecules": {"WCp2": {"spin": "triplet", "other_spins_over_it_kJ_mol": {"singlet, as one determinant that mixes spins (⟨S²⟩ is 0.99 in ωB97M-V), so the pure spin's gap can be twice this": {"ωB97M-V": 17.7, "PW6B95-D3(BJ)": 16.2, "PBE0-D3(BJ)": 18.0, "r²SCAN-D4": 18.8}}, "charges_e": ["W +0.20"], "dipole_D": 0.37, "symmetry_number": 10}, "HF": {"spin": "singlet", "reacting_bonds": ["F–H 0.93 Å, order 0.97"], "charges_e": ["F -0.22"], "dipole_D": 1.9, "symmetry_number": 1}, "WHCp2F": {"spin": "singlet", "reacting_bonds": ["W–F 2.01 Å, order 0.79", "W–H 1.69 Å, order 0.87"], "charges_e": ["W +0.32"], "dipole_D": 3.41, "symmetry_number": 1}}, "the_parted_bond_in_the_product": "F–H 2.40 Å, order 0.00", "reaction_enthalpy_at_298_K_kJ_mol": {"ωB97M-V": -181.9, "PW6B95-D3(BJ)": -192.7, "PBE0-D3(BJ)": -178.8, "r²SCAN-D4": -200.0, "range": "21.2 kJ/mol, 11% of their mean size", "signs": "agree"}, "of_which_zero_point_kJ_mol": 12.3, "reaction_entropy_at_298_K_J_mol_K": -156.8, "ωB97M-V_reaction_free_energy_at_1_bar_kJ_mol": {"100 °C": -123.8, "200 °C": -108.5, "300 °C": -93.4, "400 °C": -78.4}, "paths": [{"whole_spin": "singlet", "tries": 208, "path": "The lowest found, which DFT didn't confirm whole, so it has no rate. A lower one may exist.", "stages": [{"no_saddle_in_DFT": "The potential has one between the reactants' complex and the product. DFT converged one from it, but its descents didn't reach those minima.", "electronic_energy_of_the_potentials_saddle_over_the_free_reactants_kJ_mol": {"ωB97M-V": 35.2, "PW6B95-D3(BJ)": 22.0, "PBE0-D3(BJ)": 36.1, "r²SCAN-D4": 20.5, "range": "15.6 kJ/mol, 55% of their mean size", "signs": "agree"}}]}, {"whole_spin": "triplet", "tries": 208, "path": "The lowest found. A lower one may exist.", "stages": [{"saddle_between": "the reactants' complex and the product, by descents on the potential, whose saddle is like this one", "imaginary_mode_cm-1": "842i", "enthalpy_over_the_free_reactants_at_298_K_kJ_mol": {"ωB97M-V": 62.6, "PW6B95-D3(BJ)": 57.0, "PBE0-D3(BJ)": 59.7, "r²SCAN-D4": 37.3, "range": "25.3 kJ/mol, 47% of their mean size", "signs": "agree"}, "of_which_zero_point_kJ_mol": 2.0, "entropy_at_298_K_J_mol_K": -131.6, "parting": ["F–H 1.49 Å, order 0.21"], "forming": ["W–F 2.65 Å, order 0.31", "W–H 1.73 Å, order 0.64"], "charge_on_the_first_reactants_atoms_e": 0.42, "spin_on_them": 1.83, "structure_Å": "W 0.00 0.00 0.00; C -1.92 -0.75 1.05; H -2.65 -0.06 1.46; C -1.92 -1.28 -0.27; H -2.65 -1.05 -1.05; C -0.79 -2.13 -0.42; H -0.51 -2.71 -1.30; C -0.09 -2.15 0.83; H 0.84 -2.67 1.02; C -0.79 -1.29 1.73; H -0.51 -1.08 2.77; C 0.99 1.83 0.98; H 1.16 1.88 2.06; C 1.89 1.31 0.01; H 2.86 0.84 0.20; C 1.28 1.44 -1.28; H 1.73 1.15 -2.22; C 0.01 2.05 -1.09; H -0.71 2.28 -1.88; C -0.18 2.29 0.30; H -1.06 2.73 0.76; F 2.06 -1.40 -0.89; H 0.78 -0.77 -1.33"}], "lowest_complexes_found": [{"what": "the reactants' complex", "enthalpy_over_the_free_reactants_at_298_K_kJ_mol": {"ωB97M-V": -31.9, "PW6B95-D3(BJ)": -30.7, "PBE0-D3(BJ)": -33.9, "r²SCAN-D4": -36.7, "range": "6.0 kJ/mol, 18% of their mean size", "signs": "agree"}, "entropy_at_298_K_J_mol_K": -110.0, "parting": ["F–H 0.95 Å, order 0.87"], "forming": ["W–F 3.44 Å, order 0.03", "W–H 2.50 Å, order 0.10"], "charge_on_the_first_reactants_atoms_e": 0.11, "spin_on_them": 1.97}]}], "rates": {"whole_spin": "triplet", "caution": "The singlet path has no rate, and may lie lower, so the real rate may be far higher than the one given.", "°C": [100, 200, 300, 400], "log10_rate_constant_cm3_per_molecule_and_s": {"ωB97M-V": [-21.8, -19.9, -18.6, -17.6], "PW6B95-D3(BJ)": [-21.1, -19.3, -18.1, -17.2], "PBE0-D3(BJ)": [-21.4, -19.6, -18.3, -17.4], "r²SCAN-D4": [-18.3, -17.1, -16.3, -15.7], "range": [3.5, 2.8, 2.3, 1.9]}, "ωB97M-V_log10_chance_per_collision": [-12.5, -10.6, -9.4, -8.5], "ωB97M-V_limited_at_300_°C_by": "a saddle", "ωB97M-V_tunnelling_factor_at_the_highest_saddle": [1.6, 1.3, 1.2, 1.2]}, "doubts": ["A single product has to lose its energy in collisions, so at a reactor's low pressure the rate can be far lower, or the product may fall apart in another way.", "The singlet path has no rate, and may lie lower, so the real rate may be far higher than the one given.", "An open 5d shell has strong spin–orbit coupling, which is left out, and can move these energies by tens of kJ/mol.", "Some of these results are doubtful; see the notes after them."], "notes_on_the_results": {"doubts": ["The rate is the triplet path's, which the products in their lowest spins can reach only by a change of spin. That crossing wasn't calculated, and can make it far slower, unless they can first form in that spin at little cost."]}, "run_times": ["search over shapes, conformers and spins, with the learned potential OrbMol-v2, 3 runs (2 to 23 atoms): 12 to 312 s each on 4 vCPUs (AMD EPYC).", "ωB97X-D3(BJ) relaxations and vibrations, and single points in four functionals, in PySCF, 2 runs (21 to 23 atoms): 4,122 to 5,001 s each on 8 vCPUs (AMD EPYC).", "ωB97X-D3(BJ) relaxations and vibrations, and single points in four functionals, in PySCF (2 atoms): 10 s on 4 vCPUs (AMD EPYC).", "search for a reaction's path, with the learned potential OrbMol-v2, 4 runs (23 atoms): 491 to 1,574 s each on 16 vCPUs (AMD EPYC, Intel Xeon).", "ωB97X-D3(BJ) saddle search and vibrations, and single points in four functionals, in PySCF, 2 runs (23 atoms): 3,026 to 10,830 s each on 8 vCPUs (AMD EPYC, Intel Xeon).", "ωB97X-D3(BJ) relaxation of a complex, its vibrations, and single points in four functionals, in PySCF (23 atoms): 5,282 s on 8 vCPUs (AMD EPYC)."]}